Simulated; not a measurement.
{"material": "Pca2₁ ZrO₂(100) on R-3m GeSb₂Te₄(0001)", "family": "junctions of semiconductors and insulators", "design": {"substrate": "GeSb2Te4", "film": "ZrO2 Pca2_1", "fit": 1}, "method": "One abrupt interface between two stoichiometric slabs in vacuum, at 0 K, with the film strained to the substrate. Indices are on the axes of each space group's standard setting. Each crystal was relaxed beforehand in r²SCAN+rVV10 in VASP. The learned potential PET-MAD ranked its faces and endings, and with D3 chose the arrangement, and but for magnetic metals and some other magnets set the film's thinning and inner displacements and each slab's far face, which DFT holds as they are. r²SCAN+rVV10 in our DFT code (PAW, 480 eV, dipole correction) relaxed up to 6 Å on each side of the interface, and the same atoms of each slab alone, for up to three pairs of endings. The values are those of the pair with the highest work of separation less the cost of its two cuts, which is the potential's less what the bare slabs gain in DFT. Band edges are those of the unstrained bulk crystals in HSE06, plus any spin–orbit shift, lined up by the atoms' potentials in each slab's middle, and followed to the interface along any field there. The spin–orbit shifts of GeSb₂Te₄ are HSE06's own, on that build. They're how far the whole zone's edges move, against the mean potential, when the coupling is turned on. The spin–orbit shifts of ZrO₂ are from r²SCAN in VASP.", "check_against_measurements": {"summary": "The valence offsets were compared with published measurements on 103 pairs, whatever face was measured, and the conduction offsets on 40, many of them derived from measured gaps. They were 0.91 and 0.93 eV off (root mean square). Half of the valence offsets were within 0.38 eV, but 19 missed by over 1 eV, and the worst by 3.9 eV. Sorted afterwards, those with a face that is said to be made neutral by a partly filled plane, or with a warning of a field, did no better than predicting no change, and those with a gap of over 6 eV were about 1.2 eV off. The work and the dipole are unchecked. About a fifth of the library was added after this comparison: most of its magnets, ordered alloys and semimetals, every crystal of over 24 atoms, and those with Pr, Nd or a noble gas.", "properties": {"valence offset": {"bar": "missed, with a mean error in a change of 0.92 eV, against a bar of 0.35 and 1.76 for predicting no change", "least_change_taken_as_resolved": "0.95 eV"}, "conduction offset": {"bar": "missed, with a mean error in a change of 0.70 eV, against a bar of 0.35 and 1.42 for predicting no change", "least_change_taken_as_resolved": "0.95 eV"}}}, "known_limit": "Our DFT code often warns that a k-mesh, which is shifted off Γ, lacks the crystal's symmetry. For 107 bulk crystals with that warning, the HSE06 gaps were within 0.1 eV of VASP's. Its effect on the slabs is untested.", "warnings": ["GeSb₂Te₄ is a small ordered cell, which stands for a crystal whose mixed atoms are usually disordered. Its gap and band edges may differ from a random one's by a few tenths of an eV.", "Nothing tests how far the two crystals would react in time, or whether this interface could be grown. Other faces, endings or oxygen contents can give very different values."], "caution": "Some of these results are doubtful; see the notes after them.", "substrate": {"formula": "GeSb2Te4", "space_group": "R-3m", "lattice_lengths_A": [4.26, 4.26, 41.25], "face": "(0001)", "cells_in_the_ending": 1, "outer_planes_before_relaxing": "Te, Sb at 1.7 Å", "on_the_relaxed_bare_face": "each element's outermost atom lies at a depth of 0.0 Å for Te, 1.7 Å for Sb and 5.4 Å for Ge", "hse06_gap_eV": 0.12, "r2scan_rvv10_gap_without_spin_orbit_coupling_eV": 0.31, "spin_orbit_coupling_included": true, "bare_ionisation_energy_eV": 4.58, "bare_electron_affinity_eV": 4.46}, "film": {"formula": "ZrO2", "space_group": "Pca2_1", "lattice_lengths_A": [5.272, 5.064, 5.085], "face": "(100)", "cells_in_the_ending": 1, "outer_planes_before_relaxing": "O, O at 0.5 Å, Zr at 1.1 Å, Zr at 1.4 Å (the cut goes through a plane of O₂, and leaves it partly filled, with O)", "on_the_relaxed_bare_face": "each element's outermost atom lies at a depth of 0.0 Å for O and 0.9 Å for Zr", "note": "The lattice lengths are the unstrained crystal's, and the bare levels the strained film's.", "hse06_gap_eV": 5.5, "r2scan_rvv10_gap_without_spin_orbit_coupling_eV": 4.39, "spin_orbit_coupling_included": true, "bare_ionisation_energy_eV": 8.42, "bare_electron_affinity_eV": 2.92}, "fit": "3 cells of ZrO₂(100) on 5 of GeSb₂Te₄(0001), with [011] along [10-10], in 78.6 Å² and 196 atoms; the film is strained by +2.8% and −1.1% in the plane and −0.4% along its normal", "values": {"valence_offset_eV": -3.18, "conduction_offset_eV": 2.2, "work_of_separation_J_per_m2": 0.34, "shortest_distance_across_A": 3.08, "interface_dipole_eV": 0.66, "alignment": "straddling (type I), with the lower conduction edge in GeSb₂Te₄ and the higher valence edge in GeSb₂Te₄"}, "standard_errors": {}, "definitions": {"valence_offset_eV": "The film's valence edge less the substrate's.", "conduction_offset_eV": "The film's conduction edge less the substrate's.", "work_of_separation_J_per_m2": "The energy to part the interface into two relaxed slabs, with the film still strained.", "shortest_distance_across_A": "The shortest distance between an atom of the substrate and one of the film.", "interface_dipole_eV": "How far joining raises the film's levels against the substrate's, from where a common vacuum level puts them."}, "search": ["the learned potential PET-MAD, with D3's dispersion, relaxed 32 placings, and has a work of separation of 0.37 J/m² for this one", "GeSb₂Te₄ ends, before relaxing and in one cell of its face, in Te, Sb at 1.7 Å", "ZrO₂ ends, before relaxing and in one cell of its face, in O, O at 0.5 Å, Zr at 1.1 Å, Zr at 1.4 Å (the cut goes through a plane of O₂, and leaves it partly filled, with O)"], "other_endings": [], "bonding": "shortest distance across 3.08 Å (O–Te, the film's atom first); contacts within 1.17 times their covalent radii and 0.7 Å of both atoms' shortest: Zr–Te 6.4 per nm² at 3.26–3.59 Å", "structure": {"cell_A": [[0.0, 7.378, 0.0], [-10.65, -3.689, 0.0], [0.0, 0.0, 60.48]], "symbols": "Te Sb Te Ge Te Sb Te Te Sb Te Ge Te Sb Te Te Sb Te Ge Te Sb Te Te Sb Te Ge Te Sb Te Te Sb Te Ge Te Sb Te Te Sb Te Ge Te Sb Te Te Sb Te Ge Te Sb Te Te Sb Te Ge Te Sb Te Te Sb Te Ge Te Sb Te Te Sb Te Ge Te Sb Te O O Zr Zr O O O O Zr Zr O O O O Zr Zr O O O O Zr Zr O O O O Zr Zr O O O O Zr Zr O O O O Zr Zr O O O O Zr Zr O O O O Zr Zr O O O O Zr Zr O O O O Zr Zr O O O O Zr Zr O O O O Zr Zr O O O O Zr Zr O O O O Zr Zr O O O O Zr Zr O O O O Zr Zr O O O O Zr Zr O O O O Zr Zr O O O O Zr Zr O O O O Zr Zr O O", "substrate_atoms": 70, "positions_from_the_learned_potential_A": [[-8.52, 2.46, 7.92], [-6.38, 1.23, 9.62], [-8.52, 0.0, 11.63], [-8.52, 2.46, 13.28], [-6.39, 1.23, 14.97], [-6.39, 3.69, 16.98], [-8.52, 2.46, 18.68], [-6.39, 1.23, 21.64], [-8.52, 0.0, 23.34], [-8.52, 2.46, 25.35], [-6.39, 1.23, 27.03], [-6.39, 3.67, 28.66], [-8.49, 2.54, 30.7], [-6.32, 1.21, 32.37], [-4.26, 2.46, 7.92], [-2.12, 1.23, 9.62], [-4.26, 0.0, 11.63], [-4.26, 2.46, 13.28], [-2.13, 1.23, 14.97], [-2.13, 3.69, 16.98], [-4.26, 2.46, 18.68], [-2.13, 1.23, 21.64], [-4.26, 0.0, 23.34], [-4.26, 2.46, 25.35], [-2.13, 1.23, 27.03], [-2.11, 3.69, 28.68], [-4.27, 2.49, 30.7], [-2.15, 1.26, 32.41], [-6.39, -1.23, 7.92], [-4.25, 4.92, 9.62], [-6.39, 3.69, 11.63], [-6.39, -1.23, 13.28], [-4.26, 4.92, 14.97], [-4.26, -0.0, 16.98], [-6.39, -1.23, 18.68], [-4.26, 4.92, 21.64], [-6.39, 3.69, 23.34], [-6.39, -1.23, 25.35], [-4.26, 4.92, 27.03], [-4.27, -0.03, 28.65], [-6.38, -1.18, 30.68], [-4.31, 4.89, 32.34], [-10.65, -1.23, 7.92], [-8.51, -2.46, 9.62], [-10.65, -3.69, 11.63], [-10.65, -1.23, 13.28], [-8.52, -2.46, 14.97], [-8.52, -0.0, 16.98], [-10.65, -1.23, 18.68], [-8.52, -2.46, 21.64], [-10.65, -3.69, 23.34], [-10.65, -1.23, 25.35], [-8.52, -2.46, 27.03], [-8.54, 0.0, 28.68], [-0.01, 2.52, 30.73], [-8.52, -2.43, 32.39], [-2.13, 6.15, 7.92], [-10.64, 1.23, 9.62], [-2.13, 3.69, 11.63], [-2.13, 6.15, 13.28], [-0.0, 4.92, 14.97], [-0.0, 7.38, 16.98], [-2.13, 6.15, 18.68], [-0.0, 4.92, 21.64], [-2.13, 3.69, 23.34], [-2.13, 6.15, 25.35], [-0.0, 4.92, 27.03], [-10.64, 3.67, 28.7], [-2.18, 6.22, 30.69], [-0.01, 4.96, 32.34], [-5.49, 1.19, 52.56], [-5.53, 4.99, 52.42], [-3.67, 4.93, 51.58], [-7.29, -2.46, 51.48], [-3.98, 3.12, 50.77], [-3.74, -0.66, 50.55], [-1.98, 4.85, 49.97], [-5.8, 5.02, 49.7], [-5.5, 3.02, 49.06], [-5.44, -0.57, 48.8], [-3.8, 3.64, 48.16], [-7.13, 3.21, 47.78], [-5.35, 1.37, 47.44], [-5.6, -1.82, 47.0], [-3.63, 4.96, 46.43], [-7.29, 4.83, 46.12], [-4.29, 3.2, 45.58], [-3.81, -0.75, 45.08], [-2.03, 4.78, 44.86], [-6.06, 5.05, 44.36], [-5.51, 2.98, 43.82], [-5.41, -0.57, 43.51], [-3.83, 3.71, 42.94], [-7.11, 3.2, 42.44], [-5.34, 1.36, 42.25], [-5.6, -1.82, 41.75], [-3.63, 4.96, 41.18], [-7.29, 4.83, 40.87], [-4.29, 3.2, 40.33], [-3.82, -0.74, 39.87], [-2.02, 4.8, 39.51], [-6.01, 5.03, 39.12], [-5.51, 3.02, 38.57], [-5.41, -0.6, 38.27], [-3.8, 3.56, 37.63], [-7.15, 3.08, 37.3], [-5.34, 1.25, 36.75], [-5.58, 5.28, 36.49], [-3.7, 4.89, 35.84], [-7.27, 4.85, 35.6], [-3.78, 3.09, 34.93], [-3.64, -0.7, 34.72], [-1.94, 4.88, 52.56], [-1.98, 1.3, 52.42], [-0.12, 1.24, 51.58], [-3.74, 1.23, 51.48], [-0.43, 6.81, 50.77], [-0.19, 3.02, 50.55], [-9.08, -2.52, 49.97], [-2.25, 1.33, 49.7], [-1.95, -0.67, 49.06], [-1.89, 3.12, 48.8], [-0.25, -0.05, 48.16], [-3.58, -0.48, 47.78], [-1.8, 5.06, 47.44], [-2.05, 1.87, 47.0], [-0.08, 1.27, 46.43], [-3.74, 1.14, 46.12], [-0.74, 6.89, 45.58], [-0.26, 2.94, 45.08], [-9.13, -2.6, 44.86], [-2.51, 1.36, 44.36], [-1.96, 6.67, 43.82], [-1.86, 3.12, 43.51], [-0.28, 0.02, 42.94], [-3.56, -0.49, 42.44], [-1.79, 5.05, 42.25], [-2.05, 1.87, 41.75], [-0.08, 1.27, 41.18], [-3.74, 1.14, 40.87], [-0.74, 6.89, 40.33], [-0.27, 2.95, 39.87], [-9.13, -2.59, 39.53], [-2.46, 1.34, 39.12], [-1.97, -0.65, 38.57], [-1.86, 3.1, 38.26], [-0.25, 7.23, 37.65], [-3.6, -0.61, 37.29], [-1.8, 4.91, 36.7], [-2.01, 1.57, 36.53], [-0.14, 1.17, 35.86], [-3.68, 1.1, 35.61], [-0.25, 6.79, 34.93], [-0.07, 2.91, 34.73], [-9.04, -2.5, 52.56], [-9.08, 1.3, 52.42], [-7.22, 1.24, 51.58], [-0.19, 4.92, 51.48], [-7.53, -0.57, 50.77], [-7.29, 3.02, 50.55], [-5.53, 1.16, 49.97], [-9.35, 1.33, 49.7], [-9.05, -0.67, 49.06], [-8.99, 3.12, 48.8], [-7.35, -0.05, 48.16], [-0.03, 3.21, 47.78], [-8.9, -2.32, 47.44], [-9.15, 1.87, 47.0], [-7.18, 1.27, 46.43], [-0.19, 4.83, 46.12], [-7.84, -0.48, 45.58], [-7.36, 2.94, 45.08], [-5.58, 1.09, 44.86], [-9.61, 1.36, 44.36], [-9.06, -0.71, 43.82], [-8.96, 3.12, 43.51], [-7.38, 0.02, 42.94], [-0.01, 3.2, 42.44], [-8.89, -2.33, 42.25], [-9.15, 1.87, 41.75], [-7.18, 1.27, 41.18], [-0.19, 4.83, 40.87], [-7.84, -0.48, 40.33], [-7.36, 2.95, 39.88], [-5.58, 1.1, 39.52], [-9.55, 1.33, 39.12], [-9.06, -0.67, 38.56], [-8.96, 3.09, 38.28], [-7.35, -0.13, 37.63], [-0.05, 3.12, 37.29], [-8.9, -2.44, 36.77], [-9.11, 1.59, 36.49], [-7.23, 1.26, 35.85], [-0.13, 4.74, 35.59], [-7.35, -0.53, 34.92], [-7.17, 3.04, 34.73]], "relaxed_positions_A": [[-8.52, 2.46, 7.92], [-6.38, 1.23, 9.62], [-8.52, 0.0, 11.63], [-8.52, 2.46, 13.28], [-6.39, 1.23, 14.97], [-6.39, 3.69, 16.98], [-8.52, 2.46, 18.68], [-6.39, 1.23, 21.64], [-8.52, 0.0, 23.34], [-8.52, 2.46, 25.35], [-6.39, 1.23, 27.03], [-6.4, 3.68, 28.7], [-8.49, 2.56, 30.72], [-6.31, 1.23, 32.4], [-4.26, 2.46, 7.92], [-2.12, 1.23, 9.62], [-4.26, 0.0, 11.63], [-4.26, 2.46, 13.28], [-2.13, 1.23, 14.97], [-2.13, 3.69, 16.98], [-4.26, 2.46, 18.68], [-2.13, 1.23, 21.64], [-4.26, 0.0, 23.34], [-4.26, 2.46, 25.35], [-2.13, 1.23, 27.03], [-2.12, 3.7, 28.7], [-4.26, 2.51, 30.71], [-2.15, 1.28, 32.43], [-6.39, -1.23, 7.92], [-4.25, 4.92, 9.62], [-6.39, 3.69, 11.63], [-6.39, -1.23, 13.28], [-4.26, 4.92, 14.97], [-4.26, 0.0, 16.98], [-6.39, -1.23, 18.68], [-4.26, 4.92, 21.64], [-6.39, 3.69, 23.34], [-6.39, -1.23, 25.35], [-4.26, 4.92, 27.03], [-4.27, -0.02, 28.7], [-6.38, -1.16, 30.71], [-4.32, 4.92, 32.36], [-10.65, -1.23, 7.92], [-8.51, -2.46, 9.62], [-10.65, -3.69, 11.63], [-10.65, -1.23, 13.28], [-8.52, -2.46, 14.97], [-8.52, 0.0, 16.98], [-10.65, -1.23, 18.68], [-8.52, -2.46, 21.64], [-10.65, -3.69, 23.34], [-10.65, -1.23, 25.35], [-8.52, -2.46, 27.03], [-8.54, 0.02, 28.71], [-0.01, 2.55, 30.74], [-8.54, -2.41, 32.43], [-2.13, 6.15, 7.92], [-10.64, 1.23, 9.62], [-2.13, 3.69, 11.63], [-2.13, 6.15, 13.28], [0.0, 4.92, 14.97], [0.0, 7.38, 16.98], [-2.13, 6.15, 18.68], [0.0, 4.92, 21.64], [-2.13, 3.69, 23.34], [-2.13, 6.15, 25.35], [0.0, 4.92, 27.03], [-10.64, 3.69, 28.74], [-2.17, 6.24, 30.71], [-0.01, 4.99, 32.37], [-5.48, 1.16, 52.6], [-5.52, 4.95, 52.46], [-3.66, 4.89, 51.62], [-7.28, -2.5, 51.52], [-3.97, 3.08, 50.81], [-3.72, -0.7, 50.59], [-1.97, 4.82, 50.01], [-5.79, 4.98, 49.74], [-5.48, 2.98, 49.1], [-5.43, -0.6, 48.84], [-3.79, 3.61, 48.2], [-7.11, 3.17, 47.82], [-5.34, 1.33, 47.48], [-5.59, -1.86, 47.04], [-3.62, 4.92, 46.47], [-7.27, 4.79, 46.16], [-4.28, 3.17, 45.62], [-3.8, -0.79, 45.12], [-2.02, 4.75, 44.9], [-6.05, 5.01, 44.4], [-5.5, 2.95, 43.86], [-5.4, -0.61, 43.55], [-3.81, 3.68, 42.98], [-7.1, 3.17, 42.48], [-5.32, 1.32, 42.29], [-5.59, -1.86, 41.79], [-3.62, 4.92, 41.22], [-7.27, 4.79, 40.91], [-4.28, 3.17, 40.37], [-3.8, -0.78, 39.92], [-2.01, 4.77, 39.57], [-6.01, 4.99, 39.16], [-5.51, 2.98, 38.59], [-5.42, -0.63, 38.31], [-3.8, 3.56, 37.69], [-7.16, 3.08, 37.36], [-5.34, 1.27, 36.81], [-5.57, 5.28, 36.54], [-3.69, 4.92, 35.87], [-7.27, 4.86, 35.63], [-3.78, 3.11, 34.99], [-3.63, -0.69, 34.78], [-1.93, 4.84, 52.6], [-1.97, 1.26, 52.46], [-0.11, 1.2, 51.62], [-3.73, 1.19, 51.52], [-0.42, 6.77, 50.81], [-0.17, 2.99, 50.59], [-9.07, -2.56, 50.01], [-2.24, 1.29, 49.74], [-1.93, -0.71, 49.1], [-1.88, 3.09, 48.84], [-0.24, -0.08, 48.2], [-3.56, -0.52, 47.82], [-1.79, 5.02, 47.48], [-2.04, 1.83, 47.04], [-0.07, 1.23, 46.47], [-3.72, 1.1, 46.16], [-0.73, 6.86, 45.62], [-0.25, 2.9, 45.12], [-9.12, -2.63, 44.9], [-2.5, 1.32, 44.4], [-1.95, 6.64, 43.86], [-1.85, 3.08, 43.55], [-0.26, -0.01, 42.98], [-3.55, -0.52, 42.48], [-1.77, 5.01, 42.29], [-2.04, 1.83, 41.79], [-0.07, 1.23, 41.22], [-3.72, 1.1, 40.91], [-0.73, 6.86, 40.37], [-0.26, 2.91, 39.92], [-9.11, -2.62, 39.58], [-2.46, 1.3, 39.17], [-1.96, -0.7, 38.59], [-1.87, 3.06, 38.31], [-0.24, 7.23, 37.71], [-3.61, -0.61, 37.35], [-1.8, 4.93, 36.77], [-2.01, 1.57, 36.58], [-0.14, 1.2, 35.88], [-3.68, 1.12, 35.65], [-0.26, 6.8, 35.0], [-0.08, 2.93, 34.79], [-9.03, -2.53, 52.6], [-9.07, 1.26, 52.46], [-7.21, 1.2, 51.62], [-0.18, 4.88, 51.52], [-7.52, -0.6, 50.81], [-7.27, 2.99, 50.59], [-5.52, 1.13, 50.01], [-9.34, 1.29, 49.74], [-9.03, -0.71, 49.1], [-8.98, 3.09, 48.84], [-7.34, -0.08, 48.2], [-0.01, 3.17, 47.82], [-8.89, -2.36, 47.48], [-9.14, 1.83, 47.04], [-7.17, 1.23, 46.47], [-0.17, 4.79, 46.16], [-7.83, -0.52, 45.62], [-7.35, 2.9, 45.12], [-5.57, 1.06, 44.9], [-9.6, 1.32, 44.4], [-9.05, -0.74, 43.86], [-8.95, 3.08, 43.55], [-7.36, -0.01, 42.98], [0.0, 3.17, 42.48], [-8.87, -2.37, 42.29], [-9.14, 1.83, 41.79], [-7.17, 1.23, 41.22], [-0.17, 4.79, 40.91], [-7.83, -0.52, 40.37], [-7.35, 2.91, 39.93], [-5.56, 1.07, 39.57], [-9.55, 1.3, 39.17], [-9.06, -0.71, 38.59], [-8.97, 3.05, 38.32], [-7.34, -0.13, 37.69], [-0.06, 3.11, 37.35], [-8.9, -2.43, 36.82], [-9.12, 1.58, 36.54], [-7.23, 1.27, 35.88], [-0.14, 4.77, 35.62], [-7.35, -0.53, 34.99], [-7.18, 3.04, 34.79]], "largest_force_eV_per_A": 0.049}, "notes_on_the_results": {"warnings": ["Spin–orbit coupling may close or invert GeSb₂Te₄'s gap, so its edges may be out by a few tenths of an eV.", "ZrO₂'s bare levels, and so the dipole, are those of its partly filled plane, and may be far from a real surface's. So may the line-up, where the crystals hardly bond.", "The comparison with measurements had no search of the whole zone, and took every spin–orbit shift from r²SCAN, so it doesn't test how the edges of GeSb₂Te₄ are found here."]}, "run_times": ["structure search with the learned potential PET-MAD and D3 (196 atoms): 493 s on 16 vCPUs (AMD EPYC).", "r²SCAN+rVV10 potentials and edges of a bulk crystal in our DFT code, 2 runs (7 to 12 atoms): 8 to 18 s each on 16 vCPUs (Intel Xeon).", "HSE06 band edges of a bulk crystal in our DFT code, 2 runs (7 to 12 atoms): 8 to 31 s each on 16 vCPUs (AMD EPYC).", "r²SCAN+rVV10 relaxation of a slab in our DFT code, 3 runs (70 to 196 atoms): 80 to 1,424 s each on 16 vCPUs (AMD EPYC).", "r²SCAN+rVV10 single point of a slab in our DFT code, 3 runs (70 to 196 atoms): 50 to 546 s each on 16 vCPUs (AMD EPYC, Intel Xeon).", "HSE06 band edges of GeSb₂Te₄, at listed points and over the zone, in our DFT code (7 atoms): 35 s on 16 vCPUs (Intel Xeon).", "HSE06 band edges of GeSb₂Te₄ over the zone, without and with spin–orbit coupling, each started from r²SCAN, in our DFT code (7 atoms): 131 s on 16 vCPUs (Intel Xeon).", "HSE06 band edges of ZrO₂, at listed points and over the zone, in our DFT code (12 atoms): 14 s on 16 vCPUs (AMD EPYC)."]}